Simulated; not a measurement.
{"material": "Pca2₁ HfO₂(110) on F-43m CdS(110)", "family": "junctions of semiconductors and insulators", "design": {"substrate": "CdS F-43m", "film": "HfO2 Pca2_1", "fit": 1}, "method": "One abrupt interface between two stoichiometric slabs in vacuum, at 0 K, with the film strained to the substrate. Indices are on the axes of each space group's standard setting. Each crystal was relaxed beforehand in r²SCAN+rVV10 in VASP. The learned potential PET-MAD ranked its faces and endings, and with D3 chose the arrangement, and but for magnetic metals and some other magnets set the film's thinning and inner displacements and each slab's far face, which DFT holds as they are. r²SCAN+rVV10 in our DFT code (PAW, 480 eV, dipole correction) relaxed up to 6 Å on each side of the interface, and the same atoms of each slab alone, for up to three pairs of endings. The values are those of the pair with the highest work of separation less the cost of its two cuts, which is the potential's less what the bare slabs gain in DFT. Band edges are those of the unstrained bulk crystals in HSE06, plus any spin–orbit shift from r²SCAN in VASP, lined up by the atoms' potentials in each slab's middle, and followed to the interface along any field there.", "check_against_measurements": {"summary": "The valence offsets were compared with published measurements on 103 pairs, whatever face was measured, and the conduction offsets on 40, many of them derived from measured gaps. They were 0.91 and 0.93 eV off (root mean square). Half of the valence offsets were within 0.38 eV, but 19 missed by over 1 eV, and the worst by 3.9 eV. Sorted afterwards, those with a face that is said to be made neutral by a partly filled plane, or with a warning of a field, did no better than predicting no change, and those with a gap of over 6 eV were about 1.2 eV off. The work and the dipole are unchecked. About a fifth of the library was added after this comparison: most of its magnets, ordered alloys and semimetals, every crystal of over 24 atoms, and those with Pr, Nd or a noble gas.", "properties": {"valence offset": {"bar": "missed, with a mean error in a change of 0.92 eV, against a bar of 0.35 and 1.76 for predicting no change", "least_change_taken_as_resolved": "0.95 eV"}, "conduction offset": {"bar": "missed, with a mean error in a change of 0.70 eV, against a bar of 0.35 and 1.42 for predicting no change", "least_change_taken_as_resolved": "0.95 eV"}}}, "known_limit": "Our DFT code often warns that a k-mesh, which is shifted off Γ, lacks the crystal's symmetry. For 107 bulk crystals with that warning, the HSE06 gaps were within 0.1 eV of VASP's. Its effect on the slabs is untested.", "warnings": ["Nothing tests how far the two crystals would react in time, or whether this interface could be grown. Other faces, endings or oxygen contents can give very different values."], "substrate": {"formula": "CdS", "space_group": "F-43m", "lattice_lengths_A": [5.862, 5.862, 5.862], "face": "(110)", "cells_in_the_ending": 1, "outer_planes_before_relaxing": "CdS, CdS at 2.1 Å", "on_the_relaxed_bare_face": "each element's outermost atom lies at a depth of 0.0 Å for S and 0.7 Å for Cd", "hse06_gap_eV": 2.11, "r2scan_rvv10_gap_without_spin_orbit_coupling_eV": 1.5, "spin_orbit_coupling_included": true, "bare_ionisation_energy_eV": 6.7, "bare_electron_affinity_eV": 4.59}, "film": {"formula": "HfO2", "space_group": "Pca2_1", "lattice_lengths_A": [5.223, 5.015, 5.037], "face": "(110)", "cells_in_the_ending": 1, "outer_planes_before_relaxing": "HfO₃, Hf at 0.4 Å, O at 0.9 Å, O at 1.3 Å", "on_the_relaxed_bare_face": "each element's outermost atom lies at a depth of 0.0 Å for O and 0.4 Å for Hf", "note": "The lattice lengths are the unstrained crystal's, and the bare levels the strained film's.", "hse06_gap_eV": 6.04, "r2scan_rvv10_gap_without_spin_orbit_coupling_eV": 4.95, "spin_orbit_coupling_included": true, "bare_ionisation_energy_eV": 7.16, "bare_electron_affinity_eV": 1.12}, "fit": "2 cells of HfO₂(110) on 3 of CdS(110), with [1-10] along [1-1-2], in 72.9 Å² and 186 atoms; the film is strained by +0.8% and −0.8% in the plane and +0.3% along its normal", "values": {"valence_offset_eV": -1.39, "conduction_offset_eV": 2.54, "work_of_separation_J_per_m2": 0.95, "shortest_distance_across_A": 2.17, "interface_dipole_eV": -0.93, "alignment": "straddling (type I), with the lower conduction edge in CdS and the higher valence edge in CdS"}, "standard_errors": {}, "definitions": {"valence_offset_eV": "The film's valence edge less the substrate's.", "conduction_offset_eV": "The film's conduction edge less the substrate's.", "work_of_separation_J_per_m2": "The energy to part the interface into two relaxed slabs, with the film still strained.", "shortest_distance_across_A": "The shortest distance between an atom of the substrate and one of the film.", "interface_dipole_eV": "How far joining raises the film's levels against the substrate's, from where a common vacuum level puts them."}, "search": ["the learned potential PET-MAD, with D3's dispersion, relaxed 64 placings of 2 pairs of endings, and has a work of separation of 0.97 J/m² for this one", "CdS ends, before relaxing and in one cell of its face, in CdS, CdS at 2.1 Å", "HfO₂ ends, before relaxing and in one cell of its face, in HfO₃, Hf at 0.4 Å, O at 0.9 Å, O at 1.3 Å"], "other_endings": ["in the same DFT with HfO₂ ending in O, Hf₂O at 0.6 Å, O₂ at 0.9 Å, HfO₃ at 2.4 Å, which ranks 0.23 J/m² behind: valence offset −1.40 eV, conduction offset +2.53 eV, dipole −0.87 eV and work of separation 0.81 J/m², with a bare ionisation energy of 7.23 eV for HfO₂ and O–Cd nearest across (its joined cell's furthest atom, of S, moved 0.99 Å)"], "bonding": "shortest distance across 2.17 Å (O–Cd, the film's atom first); contacts within 1.17 times their covalent radii and 0.7 Å of both atoms' shortest: O–Cd 4.1 per nm² at 2.17–2.26 Å, Hf–S 4.1 per nm² at 2.64–2.74 Å", "structure": {"cell_A": [[4.145, 5.862, 0.0], [-8.29, 5.862, 0.0], [0.0, 0.0, 53.76]], "symbols": "Cd S Cd S Cd S Cd S Cd S Cd S Cd S Cd S Cd S Cd S Cd S Cd S Cd S Cd S Cd S Cd S Cd S Cd S Cd S Cd S Cd S Cd S Cd S Cd S Cd S Cd S Cd S Cd S Cd S Cd S Cd S Cd S Cd S O O O Hf Hf O O Hf Hf O O O O O O Hf Hf O O Hf Hf O O O O O O Hf Hf O O Hf Hf O O O O O O Hf Hf O O Hf Hf O O O O O O Hf Hf O O Hf Hf O O O O O O Hf Hf O O Hf Hf O O O O O O Hf Hf O O Hf Hf O O O O O O Hf Hf O O Hf Hf O O O O O O Hf Hf O O Hf Hf O O O O O O Hf Hf O O Hf Hf O O O", "substrate_atoms": 66, "positions_from_the_learned_potential_A": [[-4.14, 6.3, 7.83], [-2.06, 7.45, 7.18], [-2.07, 8.83, 9.28], [-4.14, 10.28, 9.45], [-4.14, 5.91, 11.52], [-2.07, 7.37, 11.42], [-2.07, 8.79, 13.53], [-4.15, 10.26, 13.53], [-4.15, 5.86, 15.6], [-2.07, 7.33, 15.6], [-2.07, 8.79, 17.67], [-4.15, 10.26, 17.67], [-4.15, 5.86, 19.74], [-2.07, 7.33, 19.74], [-2.07, 8.79, 21.82], [-4.15, 10.26, 21.82], [-4.14, 6.0, 23.8], [-2.01, 7.34, 23.88], [-2.14, 9.21, 25.66], [-4.48, 10.07, 25.81], [-3.57, 5.78, 27.5], [-2.3, 7.87, 27.78], [0.01, 0.44, 7.83], [-6.21, 7.45, 7.18], [2.08, 2.96, 9.28], [0.01, 4.42, 9.45], [0.0, 0.05, 11.52], [-6.21, 7.37, 11.42], [2.07, 2.93, 13.53], [0.0, 4.4, 13.53], [0.0, 0.0, 15.6], [-6.22, 7.33, 15.6], [2.07, 2.93, 17.67], [0.0, 4.4, 17.67], [0.0, 0.0, 19.74], [-6.22, 7.33, 19.74], [2.07, 2.93, 21.82], [0.0, 4.4, 21.82], [4.1, 5.82, 23.89], [-6.3, 7.32, 23.94], [-6.35, 8.41, 26.32], [0.2, 4.64, 26.24], [-4.38, 11.25, 28.03], [-6.15, 6.23, 27.66], [0.01, 6.3, 7.83], [-2.06, 1.59, 7.18], [-2.07, 2.96, 9.28], [-4.14, 4.42, 9.45], [0.0, 5.91, 11.52], [-2.07, 1.51, 11.42], [-2.07, 2.93, 13.53], [-4.15, 4.4, 13.53], [0.0, 5.86, 15.6], [-2.07, 1.47, 15.6], [-2.07, 2.93, 17.67], [-4.15, 4.4, 17.67], [0.0, 5.86, 19.74], [-2.07, 1.47, 19.74], [-2.07, 2.93, 21.82], [-4.15, 4.4, 21.82], [0.05, 5.81, 23.96], [-2.04, 1.46, 23.82], [-1.66, 3.06, 25.71], [-3.9, 4.24, 25.65], [-0.02, 6.87, 27.72], [-1.69, 1.63, 27.78], [-4.17, 9.36, 46.58], [-3.99, 5.73, 46.53], [-2.07, 7.78, 46.4], [-4.23, 11.34, 46.13], [-6.21, 8.68, 46.09], [-6.58, 6.52, 46.07], [-5.47, 3.91, 45.21], [-3.06, 8.63, 44.82], [-5.02, 5.83, 44.79], [-5.06, 7.99, 44.47], [-3.86, 10.59, 44.37], [-2.99, 6.48, 44.36], [-6.29, 6.28, 42.99], [-2.16, 8.68, 42.94], [-4.27, 4.74, 42.85], [-6.34, 8.37, 42.68], [-4.2, 11.46, 42.53], [-4.72, 9.44, 42.09], [-3.5, 6.77, 41.63], [-5.2, 5.62, 41.13], [-3.06, 8.65, 41.0], [-3.05, 10.85, 40.86], [-6.09, 7.53, 40.78], [-1.04, 9.29, 40.75], [-4.29, 9.1, 39.33], [-4.31, 5.64, 39.3], [-2.29, 7.54, 39.22], [-4.35, 11.22, 39.08], [-6.35, 8.38, 38.95], [-6.87, 6.39, 38.46], [-1.51, 9.58, 38.0], [-3.21, 8.43, 37.5], [-5.22, 5.6, 37.37], [-5.21, 7.8, 37.23], [-4.1, 10.34, 37.15], [-3.2, 6.24, 37.12], [-6.44, 6.05, 35.71], [-2.32, 8.45, 35.67], [-4.45, 4.49, 35.6], [-6.51, 8.17, 35.46], [-4.37, 11.2, 35.33], [-4.88, 9.21, 34.84], [-3.64, 6.53, 34.34], [-5.37, 5.38, 33.89], [-3.22, 8.42, 33.74], [-3.21, 10.64, 33.62], [-6.19, 7.3, 33.52], [-1.23, 9.02, 33.45], [-4.37, 8.94, 32.07], [-4.52, 5.34, 32.03], [-2.47, 7.29, 31.87], [-4.52, 11.0, 31.79], [-6.48, 8.18, 31.68], [-7.07, 6.2, 31.21], [-1.54, 9.31, 30.5], [-3.37, 8.21, 30.21], [-5.46, 5.47, 30.18], [-5.27, 7.57, 30.21], [-4.08, 10.08, 29.82], [-3.5, 5.86, 29.77], [-0.02, 6.43, 46.58], [0.15, 2.8, 46.53], [2.08, 4.85, 46.4], [-0.09, 8.41, 46.13], [-2.07, 5.75, 46.09], [-2.44, 3.59, 46.07], [-1.32, 0.98, 45.21], [1.09, 5.7, 44.82], [-0.87, 2.9, 44.79], [-0.91, 5.06, 44.47], [0.29, 7.66, 44.37], [1.15, 3.54, 44.36], [-2.15, 3.34, 42.99], [1.99, 5.75, 42.94], [-0.13, 1.81, 42.85], [-2.2, 5.44, 42.68], [-0.06, 8.53, 42.53], [-0.57, 6.51, 42.09], [0.64, 3.84, 41.63], [-1.06, 2.69, 41.13], [1.08, 5.72, 41.0], [1.09, 7.92, 40.86], [-1.94, 4.6, 40.78], [3.1, 6.36, 40.75], [-0.14, 6.17, 39.33], [-0.16, 2.71, 39.3], [1.86, 4.61, 39.22], [-0.21, 8.28, 39.08], [-2.21, 5.45, 38.95], [-2.73, 3.46, 38.46], [2.63, 6.65, 38.0], [0.93, 5.5, 37.5], [-1.07, 2.67, 37.37], [-1.06, 4.87, 37.23], [0.04, 7.41, 37.15], [0.95, 3.31, 37.12], [-2.3, 3.12, 35.71], [1.83, 5.52, 35.67], [-0.3, 1.56, 35.6], [-2.37, 5.24, 35.46], [-0.22, 8.26, 35.33], [-0.74, 6.27, 34.86], [0.46, 3.6, 34.39], [-1.25, 2.45, 33.89], [0.92, 5.49, 33.81], [0.91, 7.67, 33.61], [-2.14, 4.36, 33.5], [2.94, 6.13, 33.49], [-0.34, 5.88, 32.14], [-0.32, 2.39, 32.07], [1.72, 4.38, 32.1], [-0.39, 8.02, 31.71], [-2.45, 5.18, 31.62], [-2.86, 3.14, 31.19], [2.53, 6.28, 30.54], [0.68, 5.19, 30.48], [-1.16, 2.5, 30.22], [-1.24, 4.56, 30.07], [-0.03, 6.99, 29.93], [0.8, 3.16, 29.92]], "relaxed_positions_A": [[-4.14, 6.3, 7.83], [-2.06, 7.45, 7.18], [-2.07, 8.83, 9.28], [-4.14, 10.28, 9.45], [-4.14, 5.91, 11.52], [-2.07, 7.37, 11.42], [-2.07, 8.79, 13.53], [-4.15, 10.26, 13.53], [-4.15, 5.86, 15.6], [-2.07, 7.33, 15.6], [-2.07, 8.79, 17.67], [-4.15, 10.26, 17.67], [-4.15, 5.86, 19.74], [-2.07, 7.33, 19.74], [-2.07, 8.79, 21.82], [-4.15, 10.26, 21.82], [-4.14, 5.99, 23.8], [-2.01, 7.34, 23.89], [-2.15, 9.22, 25.66], [-4.49, 10.08, 25.8], [-3.57, 5.78, 27.52], [-2.31, 7.88, 27.78], [0.01, 0.44, 7.83], [-6.21, 7.45, 7.18], [2.08, 2.96, 9.28], [0.01, 4.42, 9.45], [0.0, 0.05, 11.52], [-6.21, 7.37, 11.42], [2.07, 2.93, 13.53], [0.0, 4.4, 13.53], [0.0, 0.0, 15.6], [-6.22, 7.33, 15.6], [2.07, 2.93, 17.67], [0.0, 4.4, 17.67], [0.0, 0.0, 19.74], [-6.22, 7.33, 19.74], [2.07, 2.93, 21.82], [0.0, 4.4, 21.82], [4.11, 5.83, 23.88], [-6.29, 7.32, 23.93], [-6.36, 8.41, 26.31], [0.2, 4.64, 26.24], [-4.4, 11.25, 28.04], [-6.16, 6.24, 27.65], [0.01, 6.3, 7.83], [-2.06, 1.59, 7.18], [-2.07, 2.96, 9.28], [-4.14, 4.42, 9.45], [0.0, 5.91, 11.52], [-2.07, 1.51, 11.42], [-2.07, 2.93, 13.53], [-4.15, 4.4, 13.53], [0.0, 5.86, 15.6], [-2.07, 1.47, 15.6], [-2.07, 2.93, 17.67], [-4.15, 4.4, 17.67], [0.0, 5.86, 19.74], [-2.07, 1.47, 19.74], [-2.07, 2.93, 21.82], [-4.15, 4.4, 21.82], [0.06, 5.81, 23.95], [-2.04, 1.46, 23.82], [-1.66, 3.06, 25.71], [-3.91, 4.23, 25.66], [-0.04, 6.86, 27.74], [-1.71, 1.62, 27.79], [-4.16, 9.36, 46.58], [-3.98, 5.73, 46.53], [-2.06, 7.78, 46.4], [-4.22, 11.34, 46.13], [-6.2, 8.68, 46.09], [-6.57, 6.52, 46.07], [-5.46, 3.91, 45.21], [-3.05, 8.63, 44.82], [-5.01, 5.83, 44.79], [-5.05, 7.99, 44.47], [-3.85, 10.59, 44.37], [-2.98, 6.47, 44.36], [-6.28, 6.27, 42.99], [-2.15, 8.68, 42.94], [-4.26, 4.74, 42.85], [-6.33, 8.37, 42.68], [-4.2, 11.46, 42.53], [-4.71, 9.44, 42.09], [-3.49, 6.77, 41.63], [-5.19, 5.62, 41.13], [-3.05, 8.65, 41.0], [-3.04, 10.85, 40.86], [-6.08, 7.53, 40.78], [-1.03, 9.29, 40.75], [-4.28, 9.1, 39.34], [-4.3, 5.64, 39.3], [-2.28, 7.54, 39.22], [-4.34, 11.21, 39.08], [-6.34, 8.38, 38.96], [-6.87, 6.39, 38.46], [-1.5, 9.58, 38.0], [-3.2, 8.43, 37.5], [-5.21, 5.6, 37.37], [-5.2, 7.8, 37.23], [-4.09, 10.34, 37.16], [-3.19, 6.24, 37.12], [-6.44, 6.05, 35.71], [-2.31, 8.45, 35.68], [-4.44, 4.49, 35.6], [-6.5, 8.16, 35.46], [-4.36, 11.19, 35.33], [-4.88, 9.21, 34.83], [-3.65, 6.53, 34.35], [-5.36, 5.37, 33.89], [-3.22, 8.41, 33.74], [-3.2, 10.64, 33.62], [-6.2, 7.3, 33.53], [-1.22, 9.02, 33.45], [-4.37, 8.94, 32.08], [-4.52, 5.35, 32.04], [-2.47, 7.28, 31.88], [-4.51, 10.99, 31.8], [-6.48, 8.18, 31.69], [-7.07, 6.2, 31.21], [-1.55, 9.31, 30.53], [-3.37, 8.21, 30.22], [-5.47, 5.47, 30.19], [-5.27, 7.55, 30.22], [-4.08, 10.08, 29.83], [-3.5, 5.85, 29.77], [-0.01, 6.43, 46.58], [0.16, 2.8, 46.53], [2.09, 4.85, 46.4], [-0.08, 8.4, 46.13], [-2.06, 5.75, 46.09], [-2.43, 3.59, 46.07], [-1.31, 0.98, 45.21], [1.1, 5.7, 44.82], [-0.87, 2.9, 44.79], [-0.91, 5.06, 44.47], [0.3, 7.66, 44.37], [1.16, 3.54, 44.36], [-2.14, 3.34, 42.99], [2.0, 5.75, 42.94], [-0.12, 1.81, 42.85], [-2.19, 5.44, 42.68], [-0.05, 8.53, 42.53], [-0.56, 6.51, 42.09], [0.65, 3.84, 41.63], [-1.05, 2.69, 41.13], [1.09, 5.72, 41.0], [1.1, 7.92, 40.86], [-1.94, 4.6, 40.78], [3.11, 6.36, 40.75], [-0.13, 6.17, 39.34], [-0.15, 2.71, 39.3], [1.87, 4.61, 39.22], [-0.2, 8.28, 39.08], [-2.2, 5.45, 38.96], [-2.72, 3.46, 38.46], [2.64, 6.65, 38.0], [0.94, 5.5, 37.5], [-1.06, 2.67, 37.37], [-1.05, 4.87, 37.23], [0.05, 7.41, 37.16], [0.96, 3.31, 37.12], [-2.29, 3.12, 35.71], [1.84, 5.52, 35.68], [-0.29, 1.56, 35.6], [-2.36, 5.23, 35.46], [-0.21, 8.26, 35.33], [-0.74, 6.27, 34.86], [0.45, 3.6, 34.4], [-1.24, 2.45, 33.89], [0.93, 5.48, 33.81], [0.92, 7.67, 33.61], [-2.15, 4.35, 33.5], [2.94, 6.13, 33.49], [-0.33, 5.88, 32.15], [-0.32, 2.39, 32.08], [1.72, 4.37, 32.1], [-0.39, 8.01, 31.72], [-2.44, 5.18, 31.62], [-2.86, 3.13, 31.19], [2.53, 6.28, 30.56], [0.69, 5.19, 30.48], [-1.16, 2.5, 30.22], [-1.23, 4.57, 30.07], [-0.04, 6.99, 29.93], [0.8, 3.15, 29.92]], "largest_force_eV_per_A": 0.016}, "run_times": ["structure search with the learned potential PET-MAD and D3 (186 atoms): 459 s on 16 vCPUs (AMD EPYC).", "r²SCAN+rVV10 potentials and edges of a bulk crystal in our DFT code, 2 runs (2 to 12 atoms): 10 to 13 s each on 16 vCPUs (Intel Xeon).", "HSE06 band edges of a bulk crystal in our DFT code, 2 runs (2 to 12 atoms): 7 to 11 s each on 16 vCPUs (AMD EPYC, Intel Xeon).", "r²SCAN+rVV10 relaxation of a slab in our DFT code, 5 runs (66 to 186 atoms): 29 to 778 s each on 16 vCPUs (AMD EPYC, Intel Xeon).", "r²SCAN+rVV10 single point of a slab in our DFT code, 5 runs (66 to 186 atoms): 47 to 566 s each on 16 vCPUs (AMD EPYC, Intel Xeon)."]}